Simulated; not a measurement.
{"formula": "AlBr3·6H2O", "space_group": "R-3c", "property": "Bader charges", "method": {"name": "r²SCAN+rVV10, with Bader's analysis of the density", "program": "our DFT code", "known_error": "In our tests on over 100 crystals, our DFT code's and VASP's mean charges of an element differed by 0.01 e in the median, and by about 0.3 e at most, in perchlorates, where our DFT code's match a calculation with all the electrons."}, "notes": ["A Bader charge is not an oxidation state: in a salt it's usually smaller, and in an alloy it also counts how the atoms share the space.", "Our own script averages the atoms' charges, and gives any maximum of the density on a bond between two like atoms of a non-metal or metalloid to those atoms.", "The remaining notes are on the crystal's structure and ground state.", "In a crystal of molecules, the gap in r²SCAN+rVV10 was typically 35 to 45% narrower than by G₀W₀ in our tests."], "values": {"mean_charges_e": {"Al": 2.62, "O": -1.35, "H": 0.63, "Br": -0.69}, "mean_basin_volumes_Å3": {"Al": 3.1, "O": 17.3, "H": 2.0, "Br": 42.0}}, "structure": {"cell": {"a": 12.336, "c": 11.718}, "sites": [["Al", "6b", 0, 0, 0], ["O", "36f", 0.0325, 0.1369, 0.0934], ["H", "36f", 0.0055, 0.1962, 0.4123], ["H", "36f", 0.0717, 0.1791, 0.6429], ["Br", "18e", 0.728, 0, 0.25]], "relaxed_in": "r²SCAN+rVV10", "starting_structure": "a guess, made by putting other elements into another crystal's structure, and relaxing or resizing it with learned potentials"}, "ground_state": {"method": "r²SCAN+rVV10", "program": "our DFT code", "energy_above_hull_meV_per_atom": 0, "magnetic_order": "none"}, "run_times": {"this_property": ["Our DFT code, r²SCAN+rVV10 single point with Bader charges (44 atoms, 100 k-points): 19 s on 16 vCPUs (Intel Xeon)."]}}